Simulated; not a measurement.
{"formula": "Y3(SeO3)4F", "space_group": "P6_3", "property": "orbital make-up of the electronic states", "method": {"name": "r²SCAN, with Löwdin's projections of the states", "program": "our DFT code", "known_error": "In our tests on 61 crystals, our DFT code and VASP agreed within 0.05 eV on a centre and 1 point on a share nine times in ten, but another choice of orbitals often changes a share by 10 to 60% of itself, and typically moves a centre by 0.1 eV, or by 0.3 for an early metal's d and 0.7 for a metal's p."}, "notes": ["Our DFT code projects the states on free atoms' orbitals, made orthogonal by Löwdin's method, and our own script averages over energy, so counts and shares are approximate.", "A shell's centre is the mean energy of the middle 80% of its filled states, over all its element's atoms, and its marks are the means around their 10% and 90% points. Its count includes its share of the bonds, so a formally empty shell has one too.", "What a shell has below the lowest energy that is counted, as in the 2s bands of N, O and F, is left out, so its count can be short.", "Energies are from the valence-band top, and states are counted down to −12 eV. A shell may have gaps between its marks, so its centre is a mean and needn't be a level. Weight in a distant band can pull a mark far out, and the centre too.", "The shares of the highest filled and the lowest empty state are means over any states that are degenerate with them. Those within 0.3 eV can differ, since a flatter band nearby can outweigh that state.", "The rest of the states lies in shells that aren't named, such as most elements' outer s, or in no orbital, as between the atoms. Most metals' empty p shells aren't projected on, so their neighbours' counts and shares take in part of that weight.", "The d shell of Y is wide enough to take in part of the neighbours' states, so its weight in the filled states can be too high.", "These states are calculated without spin–orbit coupling, which would split Se 4p.", "The remaining notes are on the crystal's structure and ground state.", "The gap in r²SCAN is typically 20 to 30% too narrow, by our tests."], "values": {"filled_shells": {"Y 4d": {"electrons_per_atom": 1.1, "centre_eV": -3.11, "lower_mark_eV": -6.3, "upper_mark_eV": -0.7}, "Se 4p": {"electrons_per_atom": 2.1, "centre_eV": -4.34, "lower_mark_eV": -5.7, "upper_mark_eV": -0.8}, "O 2p": {"electrons_per_atom": 4.9, "centre_eV": -2.18, "lower_mark_eV": -5.5, "upper_mark_eV": -0.4}, "F 2p": {"electrons_per_atom": 5.6, "centre_eV": -3.85, "lower_mark_eV": -4.7, "upper_mark_eV": -2.7}}, "shares_within_0.3_eV_of_the_valence_band_top_percent": {"O 2p": 77, "Se 4p": 9, "Y 4d": 2, "F 2p": 1, "the rest": 10}, "shares_within_0.3_eV_of_the_conduction_band_bottom_percent": {"Se 4p": 43, "Y 4d": 24, "O 2p": 15, "the rest": 18}, "shares_of_the_highest_filled_state_percent": {"O 2p": 73, "Se 4p": 11, "Y 4d": 3, "F 2p": 1, "the rest": 12}, "shares_of_the_lowest_empty_state_percent": {"Se 4p": 49, "O 2p": 15, "Y 4d": 13, "the rest": 24}}, "structure": {"cell": {"a": 10.061, "c": 7.198}, "sites": [["Y", "6c", 0.0704, 0.5249, 0], ["Se", "2b", "1/3", "2/3", 0.594], ["Se", "6c", 0.1371, 0.3013, 0.277], ["O", "6c", 0.0879, 0.4423, 0.2959], ["O", "6c", 0.0834, 0.7229, 0.435], ["O", "6c", 0.1315, 0.769, 0.071], ["O", "6c", 0.1607, 0.5454, 0.6988], ["F", "2b", "1/3", "2/3", 0.0298]], "relaxed_in": "r²SCAN", "starting_structure": "a guess, made by putting other elements into another crystal's structure, and relaxing or resizing it with learned potentials"}, "ground_state": {"method": "r²SCAN", "program": "our DFT code", "energy_above_hull_meV_per_atom": 0, "magnetic_order": "none"}, "run_times": {"this_property": ["Our DFT code, r²SCAN single point with density of states (40 atoms, 36 k-points, 392-point k-mesh for the density of states): 2.4 min on 16 vCPUs (AMD EPYC)."]}}